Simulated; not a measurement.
{"reaction": "NbBr5 + SiH2Cl2 → NbHBr4 + SiHBrCl2", "what": "Exchange of ligands in the gas: Br on Nb changes places with H on the Si of SiH2Cl2.", "about": "One reaction of two uncharged molecules in the gas. The first is a precursor for atomic layer or chemical vapour deposition, a fragment of one or the product of its earlier exchanges, and the other a co-reactant, etchant, by-product or radical that it may meet. Such reactions run where doses overlap, and are only analogues of those on a surface. The reaction was listed by rule, so the same pair may react faster in another way, and its molecules may never have been made. Each is taken as a monomer, though some, such as BH3 and many of Al's, dimerise. Formulas show which atoms are joined, and no multiple bonds.", "method": {"program": "PySCF 2.15.1, in Gaussian basis sets with density fitting. Elements beyond Kr have scalar-relativistic core potentials, and lighter ones no relativity.", "search": "The learned potential OrbMol-v2 searched each molecule's shapes, conformers and spins. It sought the path from random guesses with the bonds half made, and by drawing the free molecules together, and followed each saddle down on both sides. Isomers of one complex are taken to interconvert freely.", "structures": "The lowest few forms of each molecule and the lowest path's saddles were relaxed in ωB97X-D3(BJ), in def2-TZVP with def2-SVP on C and H. So were that path's intermediates, and the reactants' complex and the deepest one where the potential binds them by over 34 kJ/mol, in one whole spin. That functional also gave the harmonic vibrations (by finite differences), the dipoles, the Mayer bond orders and the Hirshfeld charges, whose free atoms are spherical, spin-restricted Hartree–Fock ones.", "energies": "Single points on those structures in def2-TZVPD, with no counterpoise correction. ωB97M-V is the main method, and each molecule has the spin that is lowest in it. Open shells are unrestricted, and so is a singlet saddle, pair's complex or molecule with a partly filled d shell, where ωB97X-D3(BJ) finds that lower. Those states were tested for stability only in that functional, from which the others start. The d⁰ molecules of Cr, Ru and Os were tested too, unless a doubt says otherwise, but are taken as open shells only where all four functionals prefer that by 8 kJ/mol or more, since exact exchange favours it. Other singlet molecules are restricted and untested. r²SCAN has no exact exchange, and usually puts barriers too low. Spin–orbit coupling is left out, but for the levels of free O, OH and halogen atoms, which are from separate first-order PBE0 runs in our DFT code.", "CCSD(T)": "On restricted Hartree–Fock orbitals with a frozen core, in def2-TZVPP, plus MP2's change on going to def2-QZVPP. It isn't extrapolated to a complete basis. Transition metals' outer s and p shells, and the d shells of Ga to Br and In to I, are correlated in these valence bases with no counterpoise correction, which overbinds their saddles and complexes (by up to 26 kJ/mol, or 39%, in a few tests in MP2).", "thermal_terms": "Ideal gases at 1 bar, of rigid rotors with unscaled harmonic vibrations, each in one conformer. The entropy of modes under about 100 cm⁻¹ is damped by Grimme's formula. All the methods share these terms.", "rates": "Transition-state theory from the free reactants over each saddle, with Eckart's tunnelling. That is in series with their meeting, as hard spheres 5 Å across, and with the products' parting, by detailed balance with such a meeting (or for a single product, with its falling apart at kT/h). They're forward rates, in the limit of high pressure, with any complex in a steady state. An error of 10 kJ/mol changes one eightfold at 300 °C. The shared entropies' error can be tenfold too, and isn't in the spread."}, "known_errors": ["Against measurements on small molecules, ωB97M-V missed three of our five marks. Its reaction enthalpies are off by 7 kJ/mol on average (8%) in 27 cases with no transition metal, which passed, and by 20 (24%) in 14 with one, which missed. Its 16 rates of abstraction are off threefold on average, which passed. Its 12 other rates are off twentyfold, and their changes between like cases by 106%, which missed. The worst are its only two of transition metals: Ti(NMe2)4 with NH3 is ten million times too slow, for no known reason, and Fe(CO)4 with H2, which changes spin, 20,000 times too fast. Its 20 activation energies are off by 7 kJ/mol (42%), which missed. In that order CCSD(T), which lacks that Ti case, is off by 6%, 16%, elevenfold, eightfold and 21%. Four more cases have no calculated rate. Nearly all the rates are of silanes and germanes, and none is of Mo, W, Ru, Rh or Ir, nor of an exchange between centres, a silylation, an addition to an oxo or a transfer of O.", "In 47 random cases with a rate, most of them small, a separate search from other random starts gave one over ten times higher in 1 (2%), by 300,000 times, and over ten times lower in 2.", "DFT refines only the potential's lowest saddle for a stage, unless that fails. "], "molecules": {"NbBr5": {"spin": "singlet", "reacting_bonds": ["Nb–Br 2.45 Å, order 1.16"], "charges_e": ["Nb +0.61"], "dipole_D": 0.01, "symmetry_number": 6}, "SiH2Cl2": {"spin": "singlet", "reacting_bonds": ["Si–H 1.47 Å, order 0.94"], "charges_e": ["Si +0.35"], "dipole_D": 1.23, "symmetry_number": 2}, "NbHBr4": {"spin": "singlet", "reacting_bonds": ["Nb–H 1.69 Å, order 0.94"], "charges_e": ["Nb +0.59"], "dipole_D": 0.37, "symmetry_number": 2}, "SiHBrCl2": {"spin": "singlet", "reacting_bonds": ["Si–Br 2.19 Å, order 1.21"], "charges_e": ["Si +0.33"], "dipole_D": 0.79, "symmetry_number": 1}}, "reaction_enthalpy_at_298_K_kJ_mol": {"ωB97M-V": -2.1, "PW6B95-D3(BJ)": 15.2, "PBE0-D3(BJ)": 9.4, "r²SCAN-D4": 16.5, "CCSD(T)": 11.0, "range": "18.6 kJ/mol, 172% of their mean size", "signs": "differ"}, "of_which_zero_point_kJ_mol": 0.4, "reaction_entropy_at_298_K_J_mol_K": 17.8, "ωB97M-V_reaction_free_energy_at_1_bar_kJ_mol": {"100 °C": -8.9, "200 °C": -10.8, "300 °C": -12.8, "400 °C": -14.8}, "paths": [{"whole_spin": "singlet", "tries": 192, "path": "The lowest found. A lower one may exist.", "stages": [{"saddle_between": "the reactants' complex and the products' complex, by descents in DFT", "imaginary_mode_cm-1": "83i", "enthalpy_over_the_free_reactants_at_298_K_kJ_mol": {"ωB97M-V": 59.9, "PW6B95-D3(BJ)": 50.5, "PBE0-D3(BJ)": 49.4, "r²SCAN-D4": 61.7, "range": "12.3 kJ/mol, 22% of their mean size", "signs": "agree"}, "of_which_zero_point_kJ_mol": 3.0, "entropy_at_298_K_J_mol_K": -181.0, "parting": ["Nb–Br 2.74 Å, order 0.57", "Si–H 1.71 Å, order 0.37"], "forming": ["Nb–H 1.82 Å, order 0.53", "Si–Br 2.39 Å, order 0.78"], "other_bonds_between_the_two": ["Nb–Si 3.28 Å, order 0.20"], "charge_on_the_first_reactants_atoms_e": 0.11, "structure_Å": "Nb 0.00 0.00 0.00; Br -1.40 1.95 0.07; Br -1.47 -1.56 -1.16; Br -0.35 -1.08 2.11; Br 2.11 0.97 0.69; Br 0.55 0.94 -2.51; Cl 3.67 -0.59 -2.04; Si 1.77 -1.12 -2.52; H 1.66 -1.15 -3.99; H 1.23 -0.99 -0.91; Cl 1.49 -3.13 -2.15"}]}], "rates": {"°C": [100, 200, 300, 400], "log10_rate_constant_cm3_per_molecule_and_s": {"ωB97M-V": [-24.3, -22.5, -21.2, -20.3], "PW6B95-D3(BJ)": [-23.0, -21.4, -20.4, -19.6], "PBE0-D3(BJ)": [-22.9, -21.3, -20.3, -19.5], "r²SCAN-D4": [-24.6, -22.7, -21.4, -20.5], "range": [1.7, 1.4, 1.1, 1.0]}, "ωB97M-V_log10_chance_per_collision": [-14.7, -12.9, -11.7, -10.8], "ωB97M-V_limited_at_300_°C_by": "a saddle", "ωB97M-V_tunnelling_factor_at_the_highest_saddle": [1.0, 1.0, 1.0, 1.0]}, "run_times": ["search over shapes, conformers and spins, with the learned potential OrbMol-v2, 4 runs (5 to 6 atoms): 13 to 20 s each on 4 vCPUs (AMD EPYC, Intel Xeon).", "ωB97X-D3(BJ) relaxations and vibrations, and single points in four functionals, in PySCF, 3 runs (5 to 6 atoms): 123 to 955 s each on 8 vCPUs (AMD EPYC, Intel Xeon).", "ωB97X-D3(BJ) relaxations and vibrations, and single points in four functionals, in PySCF (5 atoms): 66 s on 4 vCPUs (AMD EPYC).", "search for a reaction's path, with the learned potential OrbMol-v2, 2 runs (11 atoms): 208 to 413 s each on 16 vCPUs (AMD EPYC).", "ωB97X-D3(BJ) saddle search and vibrations, and single points in four functionals, in PySCF (11 atoms): 7,931 s on 16 vCPUs (Intel Xeon).", "CCSD(T) in a triple-zeta basis, and MP2 in that and a quadruple-zeta one, in PySCF (6 atoms): 1,318 s on 32 vCPUs (AMD EPYC).", "CCSD(T) in a triple-zeta basis, and MP2 in that and a quadruple-zeta one, in PySCF (5 atoms): 63 s on 4 vCPUs (AMD EPYC).", "CCSD(T) in a triple-zeta basis, and MP2 in that and a quadruple-zeta one, in PySCF (6 atoms): 1,187 s on 16 vCPUs (AMD EPYC).", "CCSD(T) in a triple-zeta basis, and MP2 in that and a quadruple-zeta one, in PySCF (5 atoms): 159 s on 8 vCPUs (Intel Xeon)."]}